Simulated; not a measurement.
{"material": "amorphous Ge₂₈Sb₁₇S₅₅", "family": "chalcogenide glasses", "design": {"Ge": 28, "As": 0, "Sb": 17, "Si": 0, "Ga": 0, "chalcogens": {"S": 100}}, "nominal_atomic_percent": {"Ge": 28, "Sb": 17, "S": 55.0}, "method": "One small cell of this glass, which a learned potential quenched from the melt. r²SCAN-D3 in the DFT code relaxed the atoms without spin, in a cell whose volume the potential had set, and HSE06 was run on the result. A gap lies between a cell's highest filled and lowest empty levels at Γ. The gap without tail states leaves about four orbitals per hundred atoms out of each band. The formation energy is from the elements' crystals, with no correction. The quench is many orders of magnitude faster than any real melt's, and the glass has no hydrogen or pores, so a deposited film may be denser or lighter. This composition may crystallise or unmix when it is really melted. In tests r²SCAN-D3 lowered the potential's resting cells by 20 to 75 meV/atom, so the potential's structures are approximate.", "check_against_measurements": "None of these values has been checked against measurements.", "atoms_in_the_cell": {"Ge": 23, "S": 45, "Sb": 14}, "shows_crystalline_order": false, "formation_energy_ev_per_atom": -0.195, "r2scan_gap_ev": 1.025, "r2scan_gap_without_tail_states_ev": 1.757, "hse06_gap_ev": 1.407, "hse06_gap_without_tail_states_ev": 2.178, "relaxation": {"converged": true, "steps": 21, "energy_change_ev": -3.89, "largest_force_left_ev_per_angstrom": 0.061}, "structure_from_the_learned_potential": {"cubic_cell_side_angstrom": 13.028, "positions_angstrom": {"Ge": [[2.607, 1.272, 10.674], [5.35, 8.16, 7.142], [0.716, 12.646, 12.733], [8.596, 11.311, 9.707], [11.417, 12.667, 2.855], [10.8, 1.972, 5.629], [12.267, 11.786, 5.893], [1.048, 6.697, 2.039], [5.247, 2.945, 10.877], [5.105, 8.269, 12.185], [4.4, 0.673, 6.214], [8.07, 6.093, 10.016], [7.57, 9.252, 1.162], [10.111, 5.371, 6.059], [7.447, 7.136, 4.212], [10.51, 10.216, 2.809], [1.87, 9.844, 10.859], [8.697, 3.405, 12.228], [4.341, 12.13, 2.924], [6.785, 6.396, 12.11], [5.857, 10.632, 7.558], [7.373, 0.348, 10.609], [3.197, 5.13, 3.125]], "S": [[11.943, 0.475, 0.777], [1.957, 3.578, 11.05], [11.826, 5.888, 7.397], [0.984, 5.023, 3.557], [8.302, 7.184, 0.622], [3.217, 7.198, 2.319], [6.771, 2.105, 9.341], [11.095, 9.907, 5.249], [12.828, 2.819, 5.593], [10.08, 4.067, 0.83], [2.632, 0.679, 0.273], [0.487, 6.027, 13.02], [2.931, 7.97, 11.816], [5.259, 11.561, 5.372], [0.51, 0.218, 10.608], [4.484, 12.007, 8.752], [8.679, 7.115, 6.315], [8.251, 9.614, 3.289], [5.364, 9.44, 1.096], [12.908, 8.486, 2.656], [2.109, 4.383, 7.425], [12.897, 8.268, 10.407], [6.454, 12.958, 2.37], [0.283, 12.598, 4.101], [10.648, 5.347, 3.882], [10.079, 1.475, 3.549], [6.598, 4.143, 12.763], [8.052, 11.142, 7.492], [4.822, 5.097, 9.784], [9.498, 4.352, 10.365], [3.541, 3.779, 1.365], [9.338, 3.345, 6.662], [3.493, 1.162, 3.982], [5.44, 8.069, 4.896], [9.371, 7.992, 9.963], [0.998, 10.472, 13.008], [4.459, 4.537, 4.823], [10.891, 11.297, 9.814], [5.971, 9.549, 10.522], [10.769, 0.1, 6.853], [8.431, 10.864, 12.911], [8.549, 1.176, 12.359], [6.526, 1.688, 5.68], [0.753, 11.074, 7.392], [3.1, 8.269, 7.572]], "Sb": [[12.85, 3.661, 7.903], [12.885, 8.072, 5.089], [12.962, 3.664, 12.525], [2.176, 9.76, 5.817], [8.854, 3.992, 2.944], [10.825, 10.312, 12.936], [5.466, 2.651, 3.525], [2.375, 5.728, 9.453], [11.494, 9.235, 8.611], [7.513, 12.587, 4.559], [1.484, 2.442, 1.696], [10.883, 7.579, 11.925], [5.143, 11.799, 11.125], [6.503, 5.745, 7.86]]}}, "structure_relaxed_by_dft": {"cubic_cell_side_angstrom": 13.028, "positions_angstrom": {"Ge": [[2.381, 1.577, 10.938], [5.673, 8.09, 6.806], [0.636, 12.568, 12.661], [8.5, 11.234, 9.475], [11.296, 12.519, 2.642], [11.3, 1.624, 5.563], [12.887, 11.585, 5.65], [0.933, 6.615, 2.031], [4.936, 2.549, 11.226], [4.735, 8.48, 12.228], [4.511, 0.903, 6.19], [7.496, 6.383, 10.282], [7.282, 9.84, 0.989], [10.425, 4.823, 6.358], [8.646, 7.404, 4.593], [10.39, 10.12, 2.763], [1.509, 9.702, 10.902], [8.269, 3.816, 12.677], [4.147, 12.465, 2.892], [6.431, 6.699, 12.48], [6.05, 10.568, 7.211], [7.522, 0.535, 10.573], [3.241, 5.136, 3.052]], "S": [[11.914, 0.539, 0.621], [1.279, 3.57, 11.042], [12.191, 5.468, 7.569], [1.015, 4.914, 3.529], [7.975, 7.688, 0.82], [3.099, 7.237, 2.328], [6.279, 2.094, 9.455], [11.758, 9.648, 5.863], [0.31, 2.464, 5.512], [9.728, 4.574, 1.185], [2.415, 0.847, 0.247], [0.227, 6.099, 0.015], [2.695, 7.833, 11.823], [5.317, 11.684, 5.204], [0.666, 0.01, 10.511], [4.782, 11.971, 8.438], [8.669, 6.119, 6.68], [8.068, 10.318, 3.036], [5.04, 9.959, 0.894], [12.571, 8.162, 2.704], [2.619, 3.887, 7.49], [12.544, 7.992, 10.487], [6.286, 0.144, 2.254], [0.326, 12.262, 3.584], [10.84, 4.79, 4.188], [10.333, 1.384, 3.562], [6.308, 4.665, 0.403], [8.197, 11.15, 7.052], [4.585, 4.805, 10.602], [8.841, 4.609, 10.648], [3.343, 3.747, 1.299], [9.951, 2.714, 6.979], [3.554, 1.453, 3.981], [6.357, 7.959, 4.697], [8.922, 8.253, 10.389], [1.051, 10.461, 0.095], [4.745, 4.8, 4.569], [10.825, 11.004, 9.493], [5.765, 9.484, 10.522], [11.375, 12.775, 6.748], [8.42, 11.086, 12.597], [8.221, 1.615, 12.618], [6.638, 1.926, 5.51], [1.85, 11.34, 6.557], [3.393, 8.031, 6.653]], "Sb": [[0.277, 3.228, 7.889], [0.244, 7.921, 5.086], [12.58, 3.703, 12.777], [2.638, 9.597, 4.927], [8.479, 4.838, 3.356], [10.731, 10.365, 13.025], [5.687, 2.772, 3.345], [2.958, 5.828, 8.976], [10.911, 8.704, 8.755], [7.528, 12.686, 4.377], [1.217, 2.546, 1.867], [10.584, 7.562, 12.237], [5.176, 11.881, 10.869], [5.794, 5.68, 8.253]]}}, "run_times": ["a learned potential's quench at 0.5 K/ps in LAMMPS, 4 melts to a run, 4 runs (400 atoms): 6,398 to 7,802 s each on 4 vCPUs (AMD EPYC).", "a learned potential's quench of 6 small cells in LAMMPS (82 atoms): 277 s on 4 vCPUs (AMD EPYC).", "r²SCAN-D3 relaxation, 6 runs (82 atoms): 118 to 686 s each on 16 vCPUs (AMD EPYC, Intel Xeon).", "r²SCAN-D3 single point, 6 runs (82 atoms): 7 to 17 s each on 16 vCPUs (AMD EPYC, Intel Xeon).", "HSE06 single point, 6 runs (82 atoms): 14 to 41 s each on 16 vCPUs (AMD EPYC, Intel Xeon)."]}